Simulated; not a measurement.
{"series": "Pairs of N on a site of O with a defect on a site of Zr in monoclinic ZrO2, at the charge +2", "what_changes": "the partner", "about": "These values are gathered from the members' own records, and the series may have further members that aren't given here. A pair of members is compared in the methods that have both. The methods disagree on it if two put it in opposite orders, each by more than any stated margin, and it's otherwise too close to tell if one is within that margin. Signs are counted likewise. A percentage is null where the mean size is within the margin. Agreement between methods doesn't show that they're right.", "quantities": [{"quantity": "the relaxation volume with the Fermi level tied to the conduction band's edge, in Å³", "methods_and_checks": ["Plane-wave PAW DFT, from supercells' stresses, with each method on its own lattice. Against measurements, and as a share of their mean size, HSE06 missed the volumes of 12 dopants in Si, Ge, GaAs and diamond by 20% on average, the pressure shifts of 16 levels in Si, Ge, GaAs and InP by 19%, and the traceless dipoles of 6 defects in Si and diamond by 26%, with every clear sign right. Most of those levels' shifts are largely the band's own. No other host was checked, and so no oxide or nitride."], "members": [{"member": "Al on a site of Zr", "HSE06": -2.1, "DD-r²SCAN": -2.0, "r²SCAN": -1.9}, {"member": "Ca on a site of Zr", "HSE06": 11.4, "DD-r²SCAN": 15.4, "r²SCAN": 15.3}, {"member": "Ga on a site of Zr", "HSE06": 1.2, "DD-r²SCAN": 1.8, "r²SCAN": 2.0}, {"member": "Mg on a site of Zr", "HSE06": 4.0, "DD-r²SCAN": 4.4, "r²SCAN": 4.4}, {"member": "Sc on a site of Zr", "HSE06": 0.3, "DD-r²SCAN": 0.9, "r²SCAN": 0.9}, {"member": "Si on a site of Zr", "HSE06": 1.7, "DD-r²SCAN": 1.6, "r²SCAN": 1.7}, {"member": "Sr on a site of Zr", "HSE06": 14.4, "DD-r²SCAN": 16.7, "r²SCAN": 16.8}, {"member": "Ti on a site of Zr", "HSE06": -3.8, "DD-r²SCAN": -2.6, "r²SCAN": -2.6}], "agreement": {"margin": 0.7, "all methods": {"on_each_member's_sign": {"agree": 7, "disagree": 0, "too_close_to_tell": 1}, "on_each_pair's_order": {"agree": 25, "disagree": 0, "too_close_to_tell": 3}}, "DD-r²SCAN against HSE06": {"on_each_member's_sign": {"agree": 7, "disagree": 0, "too_close_to_tell": 1}, "on_each_pair's_order": {"agree": 25, "disagree": 0, "too_close_to_tell": 3}, "mean_difference": 1.14, "mean_absolute_difference_as_percent_of_the_mean_size": 23.9, "mean_absolute_difference_in_changes_between_members_as_percent_of_their_mean_size": 20.4}, "r²SCAN against HSE06": {"on_each_member's_sign": {"agree": 7, "disagree": 0, "too_close_to_tell": 1}, "on_each_pair's_order": {"agree": 26, "disagree": 0, "too_close_to_tell": 2}, "mean_difference": 1.19, "mean_absolute_difference_as_percent_of_the_mean_size": 24.4, "mean_absolute_difference_in_changes_between_members_as_percent_of_their_mean_size": 19.8}}}]}